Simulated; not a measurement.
{"material": "P-3m1 Pr₂O₃(0001) on P-31m SrSb₂O₆(11-20)", "family": "junctions of semiconductors and insulators", "design": {"substrate": "SrSb2O6", "film": "Pr2O3", "fit": 1}, "method": "One abrupt interface between two stoichiometric slabs in vacuum, at 0 K, with the film strained to the substrate. Indices are on the axes of each space group's standard setting. Each crystal was relaxed beforehand in r²SCAN+rVV10 in VASP. The learned potential PET-MAD ranked its faces and endings, and with D3 chose the arrangement, and but for magnetic metals and some other magnets set the film's thinning and inner displacements and each slab's far face, which DFT holds as they are. r²SCAN+rVV10 in our DFT code (PAW, 480 eV, dipole correction) relaxed up to 6 Å on each side of the interface, and the same atoms of each slab alone, for up to three pairs of endings. The values are those of the pair with the highest work of separation less the cost of its two cuts, which is the potential's less what the bare slabs gain in DFT. Band edges are those of the unstrained bulk crystals in HSE06, plus any spin–orbit shift from r²SCAN in VASP, lined up by the atoms' potentials in each slab's middle, and followed to the interface along any field there.", "check_against_measurements": {"summary": "The valence offsets were compared with published measurements on 103 pairs, whatever face was measured, and the conduction offsets on 40, many of them derived from measured gaps. They were 0.91 and 0.93 eV off (root mean square). Half of the valence offsets were within 0.38 eV, but 19 missed by over 1 eV, and the worst by 3.9 eV. Sorted afterwards, those with a face that is said to be made neutral by a partly filled plane, or with a warning of a field, did no better than predicting no change, and those with a gap of over 6 eV were about 1.2 eV off. The work and the dipole are unchecked. About a fifth of the library was added after this comparison: most of its magnets, ordered alloys and semimetals, every crystal of over 24 atoms, and those with Pr, Nd or a noble gas.", "properties": {"valence offset": {"bar": "missed, with a mean error in a change of 0.92 eV, against a bar of 0.35 and 1.76 for predicting no change", "least_change_taken_as_resolved": "0.95 eV"}, "conduction offset": {"bar": "missed, with a mean error in a change of 0.70 eV, against a bar of 0.35 and 1.42 for predicting no change", "least_change_taken_as_resolved": "0.95 eV"}}}, "warnings": ["The 4f electrons of Pr are held in the core, as for a trivalent atom, by pslibrary's PAW files with an added f projector that was set by agreement with VASP.", "In real Pr₂O₃, 4f levels can lie inside this gap, which may then be narrower by over 1 eV, with a higher valence edge, and neither code has them.", "Nothing tests how far the two crystals would react in time, or whether this interface could be grown. Other faces, endings or oxygen contents can give very different values."], "caution": "Some of these results are doubtful; see the notes after them.", "substrate": {"formula": "SrSb2O6", "space_group": "P-31m", "lattice_lengths_A": [5.286, 5.286, 5.347], "face": "(11-20)", "cells_in_the_ending": 1, "outer_planes_before_relaxing": "O₂, O at 0.3 Å, SrSb₂ at 1.0 Å, O at 1.6 Å", "on_the_relaxed_bare_face": "each element's outermost atom lies at a depth of 0.0 Å for O, 1.0 Å for Sr and 1.1 Å for Sb", "hse06_gap_eV": 4.86, "r2scan_rvv10_gap_without_spin_orbit_coupling_eV": 3.7, "spin_orbit_coupling_included": true, "bare_ionisation_energy_eV": 8.84, "bare_electron_affinity_eV": 3.99}, "film": {"formula": "Pr2O3", "space_group": "P-3m1", "lattice_lengths_A": [3.882, 3.882, 6.031], "face": "(0001)", "cells_in_the_ending": 1, "outer_planes_before_relaxing": "O, Pr at 0.6 Å, O at 2.1 Å", "on_the_relaxed_bare_face": "each element's outermost atom lies at a depth of 0.0 Å for O and 0.7 Å for Pr", "note": "The lattice lengths are the unstrained crystal's, and the bare levels the strained film's.", "hse06_gap_eV": 5.2, "r2scan_rvv10_gap_without_spin_orbit_coupling_eV": 4.14, "spin_orbit_coupling_included": true, "bare_ionisation_energy_eV": 6.16, "bare_electron_affinity_eV": 0.96}, "fit": "7 cells of Pr₂O₃(0001) on 2 of SrSb₂O₆(11-20), with [1-540] along [1-101], in 97.9 Å² and 231 atoms; the film is strained by +4.1% and +2.9% in the plane and −5.0% along its normal", "values": {"valence_offset_eV": 0.79, "conduction_offset_eV": 1.13, "work_of_separation_J_per_m2": 1.96, "shortest_distance_across_A": 1.94, "interface_dipole_eV": -1.9, "alignment": "staggered (type II), with the lower conduction edge in SrSb₂O₆ and the higher valence edge in Pr₂O₃"}, "standard_errors": {}, "definitions": {"valence_offset_eV": "The film's valence edge less the substrate's.", "conduction_offset_eV": "The film's conduction edge less the substrate's.", "work_of_separation_J_per_m2": "The energy to part the interface into two relaxed slabs, with the film still strained.", "shortest_distance_across_A": "The shortest distance between an atom of the substrate and one of the film.", "interface_dipole_eV": "How far joining raises the film's levels against the substrate's, from where a common vacuum level puts them."}, "search": ["the learned potential PET-MAD, with D3's dispersion, relaxed 32 placings, and has a work of separation of 1.99 J/m² for this one", "SrSb₂O₆ ends, before relaxing and in one cell of its face, in O₂, O at 0.3 Å, SrSb₂ at 1.0 Å, O at 1.6 Å", "Pr₂O₃ ends, before relaxing and in one cell of its face, in O, Pr at 0.6 Å, O at 2.1 Å", "the potential has no spin, and was given La in place of Pr"], "other_endings": [], "bonding": "shortest distance across 1.94 Å (O–Sb, the film's atom first); contacts within 1.17 times their covalent radii and 0.7 Å of both atoms' shortest: O–Sb 4.1 per nm² at 1.94–2.00 Å, Pr–O 8.2 per nm² at 2.23–2.99 Å, O–Sr 1.0 per nm² at 2.70 Å", "structure": {"cell_A": [[5.347, 9.156, 0.0], [-5.347, 9.156, 0.0], [0.0, 0.0, 50.4]], "symbols": "O O O Sr Sb Sb O O O O O O Sr Sb Sb O O O O O O Sr Sb Sb O O O O O O Sr Sb Sb O O O O O O Sr Sb Sb O O O O O O Sr Sb Sb O O O O O O Sr Sb Sb O O O O O O Sr Sb Sb O O O O O O Sr Sb Sb O O O O O O Sr Sb Sb O O O O O O Sr Sb Sb O O O O O O Sr Sb Sb O O O O O O Sr Sb Sb O O O O O O Sr Sb Sb O O O O Pr O Pr O O Pr O Pr O O Pr O Pr O O Pr O Pr O O Pr O Pr O O Pr O Pr O O Pr O Pr O O Pr O Pr O O Pr O Pr O O Pr O Pr O O Pr O Pr O O Pr O Pr O O Pr O Pr O O Pr O Pr O O Pr O Pr O O Pr O Pr O O Pr O Pr O O Pr O Pr O O Pr O Pr O O Pr O Pr O O Pr O Pr O", "substrate_atoms": 126, "positions_from_the_learned_potential_A": [[-3.76, 10.86, 7.65], [1.59, 7.45, 7.65], [1.15, 4.58, 8.24], [0.12, 9.15, 8.67], [2.3, 6.11, 8.72], [-3.04, 12.19, 8.72], [-1.77, 13.73, 8.98], [3.7, 7.31, 9.64], [-1.65, 11.0, 9.64], [1.46, 6.31, 10.47], [1.46, 2.85, 10.48], [1.57, 9.15, 10.68], [-0.13, 4.58, 11.24], [-2.67, 10.69, 11.34], [2.68, 7.62, 11.34], [3.81, 9.15, 11.94], [-1.56, 12.0, 12.34], [-1.56, 15.46, 12.34], [-3.78, 10.88, 12.99], [1.57, 7.43, 12.99], [1.57, 4.58, 13.34], [-0.0, 9.16, 13.99], [2.67, 6.1, 13.99], [-2.67, 12.21, 13.99], [-1.57, 13.73, 14.64], [3.78, 7.43, 14.99], [-1.57, 10.88, 14.99], [1.57, 6.3, 15.64], [1.57, 2.85, 15.64], [1.57, 9.16, 15.98], [-0.0, 4.58, 16.63], [-2.67, 10.68, 16.63], [2.67, 7.63, 16.63], [3.78, 9.16, 17.28], [-1.57, 12.01, 17.63], [-1.57, 15.46, 17.63], [-3.78, 10.88, 18.28], [1.57, 7.43, 18.28], [1.57, 4.58, 18.63], [0.0, 9.16, 19.28], [2.67, 6.1, 19.28], [-2.67, 12.21, 19.28], [-1.57, 13.73, 19.93], [3.75, 7.46, 20.29], [-1.55, 10.9, 20.28], [1.58, 6.3, 20.96], [1.6, 2.87, 20.97], [1.5, 9.16, 21.44], [0.05, 4.58, 21.98], [-2.64, 10.68, 21.93], [2.69, 7.6, 21.96], [3.76, 9.2, 22.55], [-1.46, 11.87, 23.03], [-1.46, 15.45, 22.92], [-3.71, 10.78, 23.61], [1.73, 7.39, 23.69], [1.86, 4.49, 23.89], [5.25, 9.17, 24.32], [2.86, 6.04, 24.66], [-2.59, 12.02, 24.7], [-1.54, 13.57, 25.57], [4.12, 7.25, 25.57], [-1.53, 10.68, 25.74], [1.59, 10.86, 7.65], [-3.76, 7.45, 7.65], [1.15, 13.73, 8.24], [-5.23, 9.15, 8.67], [-3.04, 6.11, 8.72], [2.3, 12.19, 8.72], [-1.77, 4.58, 8.98], [-1.65, 7.31, 9.64], [3.7, 11.0, 9.64], [1.46, 15.46, 10.47], [1.46, 12.01, 10.48], [-3.78, 9.15, 10.68], [-0.13, 13.73, 11.24], [2.68, 10.69, 11.34], [-2.67, 7.62, 11.34], [-1.53, 9.15, 11.94], [-1.56, 2.85, 12.34], [-1.56, 6.3, 12.34], [1.57, 10.88, 12.99], [-3.78, 7.43, 12.99], [1.57, 13.73, 13.34], [0.0, 18.31, 13.99], [-2.67, 6.1, 13.99], [2.67, 12.21, 13.99], [-1.57, 4.58, 14.64], [-1.57, 7.43, 14.99], [3.78, 10.88, 14.99], [1.57, 15.46, 15.64], [1.57, 12.01, 15.64], [-3.78, 9.16, 15.98], [-0.0, 13.73, 16.63], [2.67, 10.68, 16.63], [-2.67, 7.63, 16.63], [-1.57, 9.16, 17.28], [-1.57, 2.85, 17.63], [-1.57, 6.3, 17.63], [1.57, 10.88, 18.28], [-3.78, 7.43, 18.28], [1.57, 13.73, 18.63], [0.0, 18.31, 19.28], [-2.67, 6.1, 19.28], [2.67, 12.21, 19.28], [-1.57, 4.58, 19.93], [-1.58, 7.44, 20.25], [3.75, 10.87, 20.3], [1.52, 15.47, 20.91], [1.53, 12.01, 20.91], [-3.8, 9.17, 21.28], [0.03, 13.7, 21.95], [2.64, 10.74, 21.95], [-2.7, 7.62, 21.88], [-1.53, 9.12, 22.45], [-1.63, 2.96, 22.93], [-1.66, 6.2, 22.81], [1.5, 11.06, 23.58], [-3.68, 7.57, 23.61], [1.57, 13.93, 24.11], [0.09, 9.2, 24.21], [-2.53, 6.28, 24.62], [2.64, 12.29, 24.64], [-1.59, 4.65, 25.45], [-1.03, 7.36, 25.15], [3.73, 10.89, 25.47], [0.32, 10.6, 42.75], [-1.96, 11.03, 42.18], [-0.46, 12.79, 40.7], [0.28, 10.62, 39.27], [-1.99, 11.05, 38.65], [0.28, 10.62, 36.85], [-2.0, 11.05, 36.27], [-0.48, 12.8, 34.87], [0.28, 10.63, 33.47], [-2.01, 11.06, 32.89], [0.26, 10.59, 31.07], [-2.03, 11.02, 30.47], [-0.68, 12.88, 28.75], [0.19, 10.76, 27.51], [1.48, 2.67, 26.19], [3.38, 7.99, 42.75], [1.09, 8.42, 42.18], [2.6, 10.18, 40.7], [3.34, 8.01, 39.27], [1.06, 8.44, 38.65], [3.34, 8.01, 36.85], [1.06, 8.44, 36.27], [2.58, 10.18, 34.87], [3.33, 8.01, 33.47], [1.05, 8.44, 32.89], [3.38, 8.15, 31.1], [1.13, 8.46, 30.47], [2.24, 10.37, 28.88], [3.09, 8.27, 27.41], [0.94, 8.78, 26.72], [-0.44, 6.68, 42.75], [-2.73, 7.11, 42.18], [-1.22, 8.87, 40.7], [-0.48, 6.7, 39.27], [-2.76, 7.13, 38.65], [-0.48, 6.7, 36.85], [-2.76, 7.13, 36.27], [-1.24, 8.87, 34.87], [-0.49, 6.7, 33.47], [-2.77, 7.13, 32.89], [-0.52, 6.74, 30.95], [-2.93, 7.0, 30.36], [-1.52, 9.19, 28.62], [-0.31, 6.8, 27.16], [-3.33, 6.96, 26.3], [-2.74, 13.22, 42.75], [0.33, 4.49, 42.18], [1.83, 6.25, 40.7], [-2.77, 13.24, 39.27], [0.3, 4.51, 38.65], [-2.77, 13.24, 36.85], [0.29, 4.51, 36.27], [1.81, 6.26, 34.87], [-2.78, 13.24, 33.47], [0.29, 4.52, 32.89], [-2.8, 13.29, 31.05], [0.32, 4.57, 30.49], [2.18, 6.63, 29.02], [2.36, 4.26, 27.74], [0.08, 4.65, 28.15], [-1.21, 2.75, 42.75], [1.85, 12.34, 42.18], [-1.99, 4.95, 40.7], [-1.24, 2.77, 39.27], [1.83, 12.36, 38.65], [-1.24, 2.78, 36.85], [1.82, 12.36, 36.27], [-2.01, 4.95, 34.87], [-1.25, 2.78, 33.47], [1.81, 12.36, 32.89], [-1.19, 2.79, 30.93], [1.8, 12.35, 30.43], [2.54, 13.93, 28.79], [-1.29, 2.85, 27.49], [1.61, 12.27, 26.37], [-3.5, 9.29, 42.75], [4.91, 9.72, 42.18], [1.07, 2.33, 40.7], [-3.54, 9.31, 39.27], [4.88, 9.74, 38.65], [-3.54, 9.32, 36.85], [4.88, 9.75, 36.27], [1.05, 2.33, 34.87], [-3.54, 9.32, 33.47], [4.87, 9.75, 32.89], [-3.58, 9.21, 31.05], [4.95, 9.75, 30.35], [-3.73, 11.38, 28.94], [-3.43, 9.65, 27.32], [4.95, 9.75, 27.85], [1.08, 14.53, 42.75], [-1.2, 14.96, 42.18], [0.31, 16.72, 40.7], [1.05, 14.55, 39.27], [-1.23, 14.98, 38.65], [1.05, 14.55, 36.85], [-1.23, 14.98, 36.27], [0.28, 16.72, 34.87], [1.04, 14.55, 33.47], [-1.24, 14.98, 32.89], [1.01, 14.5, 31.19], [-1.22, 15.06, 30.46], [0.31, 16.21, 29.0], [0.78, 14.47, 27.33], [1.77, 6.11, 26.28]], "relaxed_positions_A": [[-3.76, 10.86, 7.65], [1.59, 7.45, 7.65], [1.15, 4.58, 8.24], [0.12, 9.15, 8.67], [2.3, 6.11, 8.72], [-3.04, 12.19, 8.72], [-1.77, 13.73, 8.98], [3.7, 7.31, 9.64], [-1.65, 11.0, 9.64], [1.46, 6.31, 10.47], [1.46, 2.85, 10.48], [1.57, 9.15, 10.68], [-0.13, 4.58, 11.24], [-2.67, 10.69, 11.34], [2.68, 7.62, 11.34], [3.81, 9.15, 11.94], [-1.56, 12.0, 12.34], [-1.56, 15.46, 12.34], [-3.78, 10.88, 12.99], [1.57, 7.43, 12.99], [1.57, 4.58, 13.34], [0.0, 9.16, 13.99], [2.67, 6.1, 13.99], [-2.67, 12.21, 13.99], [-1.57, 13.73, 14.64], [3.78, 7.43, 14.99], [-1.57, 10.88, 14.99], [1.57, 6.3, 15.64], [1.57, 2.85, 15.64], [1.57, 9.16, 15.98], [0.0, 4.58, 16.63], [-2.67, 10.68, 16.63], [2.67, 7.63, 16.63], [3.78, 9.16, 17.28], [-1.57, 12.01, 17.63], [-1.57, 15.46, 17.63], [-3.78, 10.88, 18.28], [1.57, 7.43, 18.28], [1.57, 4.58, 18.63], [0.0, 9.16, 19.28], [2.67, 6.1, 19.28], [-2.67, 12.21, 19.28], [-1.57, 13.73, 19.93], [3.76, 7.46, 20.27], [-1.54, 10.9, 20.26], [1.58, 6.31, 20.94], [1.61, 2.86, 20.95], [1.51, 9.15, 21.42], [0.05, 4.58, 21.99], [-2.63, 10.66, 21.91], [2.7, 7.61, 21.95], [3.76, 9.21, 22.54], [-1.44, 11.85, 23.01], [-1.45, 15.45, 22.9], [-3.69, 10.76, 23.57], [1.73, 7.37, 23.66], [1.88, 4.47, 23.86], [5.23, 9.19, 24.35], [2.88, 6.02, 24.63], [-2.57, 12.0, 24.67], [-1.54, 13.55, 25.56], [4.13, 7.24, 25.55], [-1.52, 10.67, 25.73], [1.59, 10.86, 7.65], [-3.76, 7.45, 7.65], [1.15, 13.73, 8.24], [-5.23, 9.15, 8.67], [-3.04, 6.11, 8.72], [2.3, 12.19, 8.72], [-1.77, 4.58, 8.98], [-1.65, 7.31, 9.64], [3.7, 11.0, 9.64], [1.46, 15.46, 10.47], [1.46, 12.01, 10.48], [-3.78, 9.15, 10.68], [-0.13, 13.73, 11.24], [2.68, 10.69, 11.34], [-2.67, 7.62, 11.34], [-1.53, 9.15, 11.94], [-1.56, 2.85, 12.34], [-1.56, 6.3, 12.34], [1.57, 10.88, 12.99], [-3.78, 7.43, 12.99], [1.57, 13.73, 13.34], [0.0, 18.31, 13.99], [-2.67, 6.1, 13.99], [2.67, 12.21, 13.99], [-1.57, 4.58, 14.64], [-1.57, 7.43, 14.99], [3.78, 10.88, 14.99], [1.57, 15.46, 15.64], [1.57, 12.01, 15.64], [-3.78, 9.16, 15.98], [0.0, 13.73, 16.63], [2.67, 10.68, 16.63], [-2.67, 7.63, 16.63], [-1.57, 9.16, 17.28], [-1.57, 2.85, 17.63], [-1.57, 6.3, 17.63], [1.57, 10.88, 18.28], [-3.78, 7.43, 18.28], [1.57, 13.73, 18.63], [0.0, 18.31, 19.28], [-2.67, 6.1, 19.28], [2.67, 12.21, 19.28], [-1.57, 4.58, 19.93], [-1.58, 7.43, 20.24], [3.75, 10.88, 20.29], [1.51, 15.48, 20.89], [1.52, 11.99, 20.88], [-3.78, 9.17, 21.24], [0.04, 13.69, 21.95], [2.63, 10.74, 21.94], [-2.7, 7.61, 21.87], [-1.52, 9.11, 22.42], [-1.67, 2.99, 22.89], [-1.68, 6.18, 22.79], [1.47, 11.08, 23.54], [-3.69, 7.59, 23.58], [1.52, 13.95, 24.13], [0.1, 9.17, 24.2], [-2.55, 6.31, 24.61], [2.6, 12.32, 24.62], [-1.63, 4.66, 25.43], [-1.04, 7.35, 25.13], [3.71, 10.92, 25.4], [0.28, 10.6, 42.6], [-2.0, 11.03, 42.04], [-0.49, 12.79, 40.55], [0.25, 10.62, 39.13], [-2.03, 11.05, 38.51], [0.25, 10.62, 36.71], [-2.03, 11.05, 36.12], [-0.52, 12.8, 34.72], [0.24, 10.62, 33.33], [-2.04, 11.05, 32.74], [0.23, 10.61, 30.93], [-2.06, 11.02, 30.38], [-0.73, 12.88, 28.69], [0.18, 10.72, 27.49], [1.48, 2.61, 26.12], [3.34, 7.98, 42.6], [1.05, 8.41, 42.04], [2.56, 10.17, 40.55], [3.3, 8.0, 39.13], [1.02, 8.43, 38.51], [3.3, 8.01, 36.71], [1.02, 8.44, 36.12], [2.54, 10.18, 34.72], [3.3, 8.01, 33.33], [1.01, 8.44, 32.74], [3.34, 8.13, 30.95], [1.08, 8.46, 30.37], [2.26, 10.38, 28.82], [3.1, 8.21, 27.41], [0.96, 8.75, 26.72], [-0.48, 6.68, 42.6], [-2.77, 7.11, 42.04], [-1.26, 8.87, 40.55], [-0.52, 6.69, 39.13], [-2.8, 7.13, 38.51], [-0.52, 6.7, 36.71], [-2.8, 7.13, 36.12], [-1.28, 8.87, 34.72], [-0.52, 6.7, 33.33], [-2.81, 7.13, 32.74], [-0.57, 6.73, 30.81], [-2.97, 7.0, 30.27], [-1.5, 9.16, 28.59], [-0.29, 6.77, 27.14], [-3.36, 7.02, 26.28], [-2.77, 13.22, 42.6], [0.29, 4.49, 42.04], [1.8, 6.25, 40.55], [-2.81, 13.23, 39.13], [0.26, 4.51, 38.51], [-2.81, 13.24, 36.71], [0.26, 4.51, 36.12], [1.77, 6.26, 34.72], [-2.81, 13.24, 33.33], [0.25, 4.51, 32.74], [-2.83, 13.27, 30.93], [0.29, 4.57, 30.38], [2.09, 6.57, 28.95], [2.33, 4.22, 27.67], [0.05, 4.61, 28.05], [-1.25, 2.75, 42.6], [1.82, 12.34, 42.04], [-2.02, 4.94, 40.55], [-1.28, 2.77, 39.13], [1.79, 12.36, 38.51], [-1.28, 2.77, 36.71], [1.78, 12.36, 36.12], [-2.04, 4.95, 34.72], [-1.29, 2.78, 33.33], [1.78, 12.36, 32.74], [-1.23, 2.79, 30.8], [1.77, 12.36, 30.35], [2.53, 13.94, 28.69], [-1.35, 2.82, 27.45], [1.59, 12.25, 26.35], [-3.54, 9.29, 42.6], [4.87, 9.72, 42.04], [1.03, 2.33, 40.55], [-3.57, 9.31, 39.13], [4.84, 9.74, 38.51], [-3.57, 9.31, 36.71], [4.84, 9.74, 36.12], [1.01, 2.33, 34.72], [-3.58, 9.32, 33.33], [4.83, 9.75, 32.74], [-3.61, 9.22, 30.92], [4.91, 9.75, 30.25], [-3.78, 11.38, 28.86], [-3.44, 9.65, 27.27], [4.92, 9.73, 27.77], [1.05, 14.52, 42.6], [-1.24, 14.95, 42.04], [0.27, 16.71, 40.55], [1.01, 14.54, 39.13], [-1.27, 14.97, 38.51], [1.01, 14.55, 36.71], [-1.27, 14.98, 36.12], [0.25, 16.72, 34.72], [1.01, 14.55, 33.33], [-1.28, 14.98, 32.74], [0.97, 14.5, 31.06], [-1.26, 15.04, 30.36], [0.23, 16.19, 28.87], [0.76, 14.46, 27.25], [1.78, 6.1, 26.23]], "largest_force_eV_per_A": 0.051}, "notes_on_the_results": {"warnings": ["In the slab of Pr₂O₃, the elements' potentials have shifted from the bulk's by amounts that differ by 0.29 eV, and their mean places its edges.", "The joined cell has rearranged, moving an atom of O in Pr₂O₃ by 2.4 Å, and another search could end elsewhere."]}, "run_times": ["structure search with the learned potential PET-MAD and D3 (231 atoms): 762 s on 16 vCPUs (AMD EPYC).", "r²SCAN+rVV10 potentials and edges of a bulk crystal in our DFT code, 2 runs (5 to 9 atoms): 5 to 10 s each on 16 vCPUs (AMD EPYC, Intel Xeon).", "HSE06 band edges of a bulk crystal in our DFT code (9 atoms): 9 s on 16 vCPUs (AMD EPYC).", "HSE06 band edges of a bulk crystal in our DFT code (5 atoms): 28 s on 16 vCPUs (Intel Xeon).", "r²SCAN+rVV10 relaxation of a slab in our DFT code, 3 runs (105 to 231 atoms): 78 to 1,284 s each on 16 vCPUs (AMD EPYC, Intel Xeon).", "r²SCAN+rVV10 single point of a slab in our DFT code, 3 runs (105 to 231 atoms): 53 to 392 s each on 16 vCPUs (AMD EPYC, Intel Xeon)."]}